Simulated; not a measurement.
{"formula": "Fr2HfS3", "space_group": "Cmcm", "property": "band gap", "method": {"name": "HSE06, without phonons or spin–orbit coupling, but for the values that name the coupling", "program": "dft", "known_error": "In our tests on 150 semiconductors to which it gave 1 to 4 eV, HSE06 missed the measured gap by 0.3 eV on average, and was up to about 1 eV too narrow in ionic ones."}, "notes": ["The change that spin–orbit coupling makes to the gap is from HSE06 made self-consistent with it.", "Coordinates of k are in the reciprocal axes of the conventional cell.", "The remaining notes are on the crystal's structure and ground state.", "Nearly all the compounds of Fr from which the hull is built are copies of like elements' compounds, so a missing competing phase is likelier than usual."], "values": {"band_gap_eV": 2.99, "gap_type": "direct", "valence_top_at": "zone-boundary point k = (1, 0, 0)", "conduction_bottom_at": "zone-boundary point k = (1, 0, 0)", "least_direct_gap_eV": 2.99, "band_gap_with_spin_orbit_eV": 2.98, "least_direct_gap_with_spin_orbit_eV": 2.98}, "structure": {"cell": {"a": 12.937, "b": 9.263, "c": 6.813}, "sites": [["Fr", "8g", 0.1561, 0.1577, 0.25], ["Hf", "4c", 0, 0.5793, 0.25], ["S", "4c", 0, 0.8327, 0.25], ["S", "8e", 0.3695, 0, 0]], "relaxed_in": "r²SCAN+rVV10", "starting_structure": "a guess, made by putting other elements into another crystal's structure, with its cell estimated from like compounds, by learned potentials and a fit to DFT's volumes"}, "ground_state": {"method": "r²SCAN+rVV10", "program": "dft", "energy_above_hull_meV_per_atom": 0, "band_gap_eV": 2.39, "band_gap_with_spin_orbit_eV": 2.38, "magnetic_order": "none"}, "run_times": {"this_property": ["HSE06 single point with band energies, 2 runs (12 atoms): 21 s (3×3×3 k-mesh, bands at 1 k-point) and 28 s (36 k-points, bands at 3 k-points) on 32 vCPUs (Intel Xeon).", "HSE06+SOC single point with band energies (12 atoms, 3×3×3 k-mesh, bands at 1 k-point): 2.5 h on 16 vCPUs (Intel Xeon).", "Together these used 40 vCPU-hours."]}}